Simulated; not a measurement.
{"film": "amorphous In₂O₃", "defect": "an added N₂ molecule", "method": "Plane-wave PAW DFT in our DFT code, at the one k-point (¼, ¼, ¼) and at the film's own fixed lattice. r²SCAN found the structures, with the middle of a smooth cutoff at 330 eV in the searches and then at 540 eV. HSE06, DD-PBE0 and HISS are single points at those structures, at 510 eV. DD-PBE0 has 1/ε∞ = 0.243 of exact exchange, by the film's calculated ε∞, and HISS is a double range-separated hybrid. An even number of electrons was relaxed without spin, and then tested for a lower magnetic state in r²SCAN, but not in the hybrids. \"HSE06, relaxed\" is no single point, but has each structure converged again in HSE06. At each charge DFT relaxed starting structures about the site. Where a first round of those gave a form of the wanted sort, with an even number of electrons, a learned potential proposed more. The lowest form of that sort was taken, which needn't be the lowest in the cell. Where hops were searched, it then settled, step by step, into any lower minimum that it reaches with its charge kept, either over less than 0.2 eV or, if that minimum is no hop away, by a way no higher than its lowest hop. The film wasn't annealed about it. Only whole, neutral N₂ was searched. The first starts lay within about 3.5 Å of the chosen O, and were followed wherever they relaxed to. No dispersion correction was added, which would lower a molecule's energy in the film. Its turning and rattling are treated as harmonic vibrations, which is crude in a wide void. A formation energy counts from the free molecule at rest. A site that has no such form, as one that traps nothing, has no value. Two sites that lead to one form count once. Each quantity is over the sites that have it in all the methods shown, if there are at least four, and a method that lacks over a fifth of its sites isn't shown. Any groups are by the metals about the defect's anion, or for a level or a filling about the O that was taken out.", "film's_making": "The film is modelled by 7 cubic, periodic and stoichiometric cells of 180 atoms, with no surface and no hydrogen of their own. A learned potential cooled each from a melt, at 30 K/ps from 1,900 to 700 K, at no pressure. Most compositions were cooled more slowly, but those like this one then tend to crystallise. 5 more of this film's cells were dropped for beginning to crystallise. r²SCAN relaxed the cells to zero pressure, though a cube keeps a shear stress of about 1 GPa, and aged them: it put a vacancy (neutral, and +2) or a proton at each O, or a hydride beside each metal atom, relaxed, undid that and relaxed again, and kept any form that was over 0.04 eV lower with no O–O or metal–metal bond. A wider search can still find lower ones. A sputtered or ALD film isn't made so, and its structure may differ.", "known_errors": {"levels": "At 30 sites of ten such defects in three compositions, r²SCAN's search was repeated with up to twice the starts and other random shakes. Of their 55 forms, 51 kept their energy within 0.05 eV. The other four differed by 0.3 to 0.5 eV (20 to 35% of r²SCAN's mean gap), two each way, so a search can miss a lower form. In cells four times as large, relaxed again in r²SCAN at the lower cutoff and with no new search, 55 formation energies moved by 0.13 eV, and 39 levels by 0.12 (root mean squares; both about 9% of that gap). Those of charged added O, of two holes and of two trapped electrons moved by up to 0.5. At the same structures, 16 r²SCAN levels differed in VASP by 0.04 eV, and 47 formation energies by 0.08 (root mean squares; 3 and 6% of that gap)."}, "lab_check": {"levels": "No energy or level of this defect in an amorphous film was compared with a measurement, so those and their trends with composition are unchecked."}, "density_g/cm³": 6.77, "sites": "7 in 7 cells, each an O that was chosen beside its cell's widest void", "of_which_had_their_hops_searched,_and_so_could_settle_lower": 7, "mean_gap_eV": {"r²SCAN": 1.04, "HSE06": 1.99, "DD-PBE0": 2.61, "HISS": 2.92, "HSE06, relaxed": 2.07}, "the formation energy at charge 0, in eV": {"sites": 6, "mean": {"r²SCAN": 1.08, "HSE06": 1.44, "DD-PBE0": 1.43, "HISS": 1.31, "HSE06, relaxed": 1.44}, "standard_deviation": {"r²SCAN": 0.28, "HSE06": 0.27, "DD-PBE0": 0.27, "HISS": 0.26, "HSE06, relaxed": 0.28}, "least": {"r²SCAN": 0.75, "HSE06": 1.11, "DD-PBE0": 1.1, "HISS": 0.96, "HSE06, relaxed": 1.11}, "most": {"r²SCAN": 1.43, "HSE06": 1.79, "DD-PBE0": 1.78, "HISS": 1.65, "HSE06, relaxed": 1.78}}}